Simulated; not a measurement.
{"subject": "Segregation of Ti to the Σ13 (510)[001] symmetric tilt boundary of Mo (bcc)", "series": ["Guests at the Σ13 (510)[001] symmetric tilt boundary of Mo (bcc), in which the guest changes", "Ti at the grain boundaries of Mo (bcc), in which the boundary changes", "Ti at the Σ13 (510)[001] symmetric tilt boundary of bcc metals, in which the host changes"], "method": "Plane-wave PAW r²SCAN, at a cutoff of 450 eV, with no spin–orbit coupling, zero-point energy or entropy. The periodic cell has 126 sites and one guest for every 0.76 nm² of the boundary, 9.3 Å from its images. Its size is fixed, and its second boundary, whose atoms are held, is 13.2 Å away. The learned potential PET-MAD proposed forms at the boundary from 22 starts. r²SCAN relaxed 6 of those forms, mostly the likeliest to be lowest. The perfect crystal, in a cell of 128 sites, was searched likewise. The starts had the guest both on sites and in holes, and an atom that it replaces goes to the perfect crystal. A guest beside a vacancy wasn't tried, and a large one may lie lower there. Relaxations ran to 0.015 eV/Å, looser than the program's default, on 6 k-points with a Gaussian smearing of 0.25 eV. Each energy is a single point on 30 k-points, at a smearing of 0.15 eV, with a search for lower electronic states, extrapolated to no smearing. In those the program solves a few k-points and interpolates to the rest, which isn't its default, and the search's trials take a coarser mesh. The other cells' meshes are about as dense. The other methods are such single points on r²SCAN's lowest structures, scaled to their own volume of Mo: PBEsol (330 eV, lengths × 0.9932) and RPBE (330 eV, lengths × 1.008). Neighbours are an element's atoms up to 1.25 times as far as its nearest. A segregation energy is a form's energy less that of the guest's lowest form in the perfect crystal, so a negative one means that the boundary binds it. Whether the guest would dissolve or precipitate isn't tested.", "known_errors": "In our tests on 14 cases in metals, twice the area moved the lowest segregation energy by 0.04 eV on average (6% of the mean size, and at most 0.20 eV), and the change in the work of separation by 0.05 eV on average (5% of the mean size, and at most 0.39 eV). Harder searches on other potentials found a form over 0.05 eV lower, in the bulk or at the boundary, in none of 40 random cases, and on the faces in 1 of 40.", "lab_check": "This sort missed its lab check, of segregation energies in metals. Differences between guests' enthalpies in one metal were off by 0.43 eV, or 139% of their measured size. The median of three of our higher-energy boundaries stood for a polycrystal. Ours is the lowest site's energy at 0 K, while a measurement is made hot, and averages over many sites.", "clean_boundary": {"method": "r²SCAN", "crystal": "bcc", "sigma": 13, "disorientation_deg": 22.62, "energy_J_m2": 1.951, "excess_volume_A": 0.21, "work_of_separation_J_m2": 4.9, "roomiest_hole_radius_A": 2.31, "roomiest_hole_radius_in_the_bulk_A": 1.76, "repeat_in_coincidence_cells": 1, "found_by": "A search of 3,068 trials on interatomic potentials, ranked by the learned PET-MAD, varied the grains' slide, the boundary's number of atoms and its repeat, at the crystal's composition. r²SCAN relaxed the lowest candidates, and this is the lowest of those that ended soundly, or the simplest that ties with it."}, "in_the_perfect_crystal": [{"form": "in place of Mo", "r²SCAN": {"site_without_the_guest": {"neighbours": "14 Mo at a mean 2.91 Å", "Voronoi_volume_A3": 15.6}, "guest_to_neighbours_A": {"Mo": [2.74, 2.74, 2.74, 2.74, 2.74, 2.74, 2.74, 2.74, 3.14, 3.14, 3.14, 3.14, 3.14, 3.14]}, "guest_Voronoi_volume_A3": 15.8, "largest_move_of_the_host_A": 0.01, "guest_Bader_charge_e": 1.2}}], "at_the_boundary": [{"form": "in place of Mo, on the plane (the roomiest site)", "such_places_per_nm2": 3.95, "r²SCAN": {"site_without_the_guest": {"neighbours": "15 Mo at a mean 3.09 Å", "Voronoi_volume_A3": 18.9}, "guest_to_neighbours_A": {"Mo": [2.93, 2.93, 2.94, 2.94, 2.96, 2.97, 2.98, 2.98, 3.14, 3.14, 3.19, 3.24, 3.24, 3.52, 3.52]}, "guest_Voronoi_volume_A3": 19.4, "largest_move_of_the_host_A": 0.05, "guest_Bader_charge_e": 1.26, "segregation_energy_eV": -0.11}}, {"form": "in place of Mo, 3.5 Å from the plane", "such_places_per_nm2": 7.9, "r²SCAN": {"site_without_the_guest": {"neighbours": "13 Mo at a mean 2.89 Å", "Voronoi_volume_A3": 15.7}, "guest_to_neighbours_A": {"Mo": [2.69, 2.69, 2.71, 2.72, 2.76, 2.76, 2.77, 2.77, 3.12, 3.13, 3.14, 3.14, 3.22]}, "guest_Voronoi_volume_A3": 15.9, "largest_move_of_the_host_A": 0.02, "guest_Bader_charge_e": 1.18, "segregation_energy_eV": 0.04}}, {"form": "in place of Mo, 1.6 Å from the plane", "such_places_per_nm2": 7.9, "r²SCAN": {"site_without_the_guest": {"neighbours": "14 Mo at a mean 2.93 Å", "Voronoi_volume_A3": 16.0}, "guest_to_neighbours_A": {"Mo": [2.65, 2.65, 2.72, 2.72, 2.83, 2.84, 2.9, 2.91, 3.01, 3.14, 3.14, 3.2, 3.2, 3.21]}, "guest_Voronoi_volume_A3": 16.2, "largest_move_of_the_host_A": 0.05, "guest_Bader_charge_e": 1.2, "segregation_energy_eV": 0.11}}, {"form": "in place of Mo, 2.2 Å from the plane", "such_places_per_nm2": 7.9, "r²SCAN": {"site_without_the_guest": {"neighbours": "12 Mo at a mean 2.89 Å", "Voronoi_volume_A3": 16.5}, "guest_to_neighbours_A": {"Mo": [2.63, 2.64, 2.7, 2.7, 2.85, 2.86, 2.99, 2.99, 3.02, 3.13, 3.13, 3.19, 3.27]}, "guest_Voronoi_volume_A3": 16.8, "largest_move_of_the_host_A": 0.05, "guest_Bader_charge_e": 1.15, "segregation_energy_eV": 0.14}}, {"form": "in place of Mo, on the plane (the tightest site)", "such_places_per_nm2": 3.95, "r²SCAN": {"site_without_the_guest": {"neighbours": "13 Mo at a mean 2.84 Å", "Voronoi_volume_A3": 15.0}, "guest_to_neighbours_A": {"Mo": [2.63, 2.63, 2.63, 2.64, 2.74, 2.74, 2.75, 2.75, 3.01, 3.01, 3.12, 3.14, 3.14]}, "guest_Voronoi_volume_A3": 15.0, "largest_move_of_the_host_A": 0.02, "guest_Bader_charge_e": 1.13, "segregation_energy_eV": 0.15}}, {"form": "in place of Mo, 3.0 Å from the plane", "such_places_per_nm2": 7.9, "r²SCAN": {"site_without_the_guest": {"neighbours": "14 Mo at a mean 2.90 Å", "Voronoi_volume_A3": 15.4}, "guest_to_neighbours_A": {"Mo": [2.67, 2.67, 2.68, 2.69, 2.74, 2.74, 2.82, 2.83, 3.02, 3.06, 3.11, 3.14, 3.14, 3.26]}, "guest_Voronoi_volume_A3": 15.5, "largest_move_of_the_host_A": 0.03, "guest_Bader_charge_e": 1.18, "segregation_energy_eV": 0.17}}], "lowest_form": {"segregation_energy_eV": {"r²SCAN": -0.11, "PBEsol": -0.06, "RPBE": -0.12}, "agreement": "The methods agree on the sign. In r²SCAN, PBEsol and RPBE the boundary binds the guest. They span 0.06 eV, or 50% of the largest."}, "cohesion": {"method": "The cell is parted at the weakest cut that was found for the clean boundary (others may be as weak) by 13 Å of vacuum, with a dipole correction, and relaxed. The change in the work of separation is the guest's energy on the faces less that in its lowest form at the boundary (Rice and Wang's measure), so a positive one strengthens it and a negative one embrittles it. This is ideal brittle parting, with no plasticity, and it matters only as far as the guest gathers there. r²SCAN relaxed 3 of the potential's forms on the faces.", "lab_check": "This sort passed its lab check, of the sign of a guest's effect on cohesion in metals. Most of those measurements are loose, and the size of the change is unchecked.", "with_the_guest_in_its_lowest_form_on_or_just_under_either_face": {"form": "in place of Mo, 0.5 Å beneath the outermost plane of a face, though open to the vacuum", "r²SCAN": {"site_without_the_guest": {"neighbours": "9 Mo at a mean 2.90 Å"}, "guest_to_neighbours_A": {"Mo": [2.67, 2.67, 2.74, 2.74, 3.09, 3.09, 3.12, 3.16, 3.26]}, "largest_move_of_the_host_A": 0.08, "guest_Bader_charge_e": 1.0, "change_in_work_function_eV": -0.06, "segregation_energy_eV": -0.22}, "change_in_work_of_separation_eV_per_guest": {"r²SCAN": -0.11, "PBEsol": -0.16, "RPBE": -0.06}, "at_this_coverage": {"r²SCAN": {"J_m2": -0.02, "percent_of_the_clean_work": -0.5}}, "agreement": "The methods agree on the sign. In r²SCAN, PBEsol and RPBE it lowers the work of separation of the boundary. They span 0.10 eV, or 62% of the largest."}, "with_the_guest_left_where_that_cut_finds_it": "the same form"}, "structure": {"about": "The lowest form at the boundary, relaxed in r²SCAN, in Å, from the guest outwards. The boundary is normal to z.", "cell": [[4.726, 8.033, 0.0], [-4.726, 8.033, 0.0], [0.0, 0.0, 26.383]], "atoms": "Ti 0.00 0.00 0.00; Mo -1.58 -1.86 1.62; Mo 1.59 -1.86 -1.62; Mo -1.59 -1.86 -1.62; Mo 1.60 -1.86 1.62; Mo -1.57 1.14 2.24; Mo 1.58 1.14 -2.24; Mo -1.60 1.14 -2.24; Mo 1.60 1.14 2.24; Mo 3.14 -0.08 0.00; Mo -3.14 -0.08 0.00; Mo 0.00 -3.19 0.00; Mo -0.01 2.97 -1.28; Mo 0.01 2.97 1.28; Mo 0.01 -0.65 3.46; Mo -0.01 -0.65 -3.46; Mo -3.15 -0.65 3.47; Mo 3.15 -0.65 -3.47; Mo -3.16 -0.65 -3.47; Mo 3.16 -0.65 3.47; Mo -0.01 -3.74 -2.98; Mo 0.01 -3.74 2.98; Mo 0.01 2.41 4.18; Mo -0.01 2.41 -4.18; Mo -1.57 4.81 0.00; Mo 1.58 4.81 0.00; Mo -1.56 -5.06 1.26; Mo 1.56 -5.06 -1.26; Mo 1.59 -5.06 1.26; Mo -1.59 -5.06 -1.26; Mo -1.57 4.31 2.98; Mo 1.57 4.31 -2.98; Mo -1.58 4.31 -2.98; Mo 1.59 4.31 2.98; Mo -1.57 -2.50 4.75; Mo 1.57 -2.50 -4.75; Mo 1.58 -2.50 4.75; Mo -1.58 -2.50 -4.75; Mo -1.57 0.58 5.35; Mo 1.57 0.58 -5.35; Mo 1.58 0.58 5.35; Mo -1.58 0.58 -5.35; Mo -3.14 2.41 4.17; Mo 3.14 2.41 -4.17; Mo -3.16 2.41 -4.17; Mo 3.16 2.41 4.17; Mo 0.01 6.19 1.60; Mo 0.00 6.19 -1.60; Mo 0.01 -1.27 6.60; Mo 0.00 -1.27 -6.60; Mo -1.57 3.68 5.99; Mo 1.57 3.68 -5.99; Mo 1.58 3.68 5.99; Mo -1.58 3.68 -5.99; Mo 0.01 -6.91 2.20; Mo -0.01 -6.91 -2.20; Mo -0.01 5.54 -4.74; Mo 0.01 5.54 4.74; Mo 0.01 -4.36 5.99; Mo 0.00 -4.36 -6.00; Mo -3.14 -1.27 6.60; Mo 3.15 -1.27 -6.60; Mo 3.16 -1.27 6.60; Mo -3.15 -1.27 -6.60; Mo 0.01 1.81 7.21; Mo 0.00 1.81 -7.21; Mo -3.14 1.81 7.20; Mo 3.15 1.81 -7.20; Mo -3.15 1.81 -7.20; Mo 3.16 1.81 7.20; Mo -1.57 -0.05 8.46; Mo 1.58 -0.05 8.46; Mo 1.57 -0.05 -8.46; Mo -1.58 -0.05 -8.46; Mo -1.57 -3.13 7.87; Mo 1.57 -3.13 -7.87; Mo -1.58 -3.13 -7.87; Mo 1.58 -3.13 7.87; Mo 0.01 -7.45 5.33; Mo -0.01 -7.45 -5.34; Mo 0.01 4.91 7.86; Mo 0.00 4.91 -7.86; Mo -1.57 3.07 9.02; Mo 1.58 3.07 9.02; Mo 1.57 3.07 -9.02; Mo -1.58 3.07 -9.02; Mo 0.00 -1.90 9.74; Mo 0.00 -1.90 -9.74; Mo 0.00 1.18 10.22; Mo 0.00 1.18 -10.22; Mo 0.00 -4.96 9.02; Mo 0.00 -4.96 -9.03; Mo -3.15 -1.90 9.74; Mo 3.15 -1.90 -9.74; Mo 3.15 -1.90 9.74; Mo -3.15 -1.90 -9.74; Mo -3.15 1.18 10.22; Mo 3.15 1.18 -10.22; Mo 3.15 1.18 10.22; Mo -3.15 1.18 -10.22; Mo 0.00 7.98 8.45; Mo 0.00 7.98 -8.45; Mo -1.57 -3.68 11.00; Mo 1.57 -3.68 -11.00; Mo 1.58 -3.68 11.00; Mo -1.58 -3.68 -11.00; Mo -1.58 -0.70 11.58; Mo 1.58 -0.70 11.58; Mo -1.58 -0.70 -11.59; Mo 1.58 -0.70 -11.59; Mo 0.00 4.35 11.00; Mo 0.00 4.35 -11.00; Mo 1.58 2.50 11.92; Mo -1.58 2.50 11.92; Mo 1.58 2.50 -11.92; Mo -1.58 2.50 -11.92; Mo 0.00 -5.53 11.92; Mo 0.00 -5.53 -11.92; Mo 0.00 0.66 13.19; Mo 0.00 -2.49 13.19; Mo 3.15 0.66 13.19; Mo -3.15 0.66 13.19; Mo 0.00 7.33 11.58; Mo 0.00 7.33 -11.59; Mo -3.15 -2.49 13.19; Mo 3.15 -2.49 13.19"}, "run_times": ["relaxations with the learned potential PET-MAD, which propose the guest's sites, 3 runs (126 to 128 atoms): 58 to 99 s each on 16 vCPUs (AMD EPYC).", "r²SCAN relaxation, 12 runs (126 to 129 atoms): 177 to 800 s each on 8 vCPUs (AMD EPYC, Intel Xeon).", "r²SCAN single point, with a search for lower electronic states, in the DFT code, 7 runs (126 to 128 atoms): 340 to 1,071 s each on 16 vCPUs (AMD EPYC, Intel Xeon).", "r²SCAN single point, with a search for lower electronic states, in the DFT code, 5 runs (126 to 128 atoms): 35 to 99 s each on one H200.", "PBEsol stresses of the perfect crystal, for its lattice, in the DFT code (1 atoms): 5 s on 16 vCPUs (AMD EPYC).", "PBEsol single point, with a search for lower electronic states, in the DFT code, 4 runs (126 to 128 atoms): 21 to 29 s each on one H200.", "RPBE stresses of the perfect crystal, for its lattice, in the DFT code (1 atoms): 4 s on 16 vCPUs (AMD EPYC).", "RPBE single point, with a search for lower electronic states, in the DFT code, 3 runs (126 to 128 atoms): 19 to 30 s each on one H200.", "RPBE single point, with a search for lower electronic states, in the DFT code (128 atoms): 17 s on one H100.", "PBEsol single point, with a search for lower electronic states, in the DFT code, 2 runs (126 atoms): 283 to 313 s each on 16 vCPUs (AMD EPYC).", "RPBE single point, with a search for lower electronic states, in the DFT code, 2 runs (126 atoms): 355 to 369 s each on 16 vCPUs (Intel Xeon).", "r²SCAN relaxation, 2 runs (126 atoms): 15 to 16 s each on one H200.", "r²SCAN relaxation, 3 runs (126 atoms): 441 to 491 s each on 16 vCPUs (AMD EPYC)."]}